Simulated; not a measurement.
{"material": "P6/mmm MgB₂(10-10) on P4₂/mmc PtS(100)", "family": "metals on semiconductors and insulators", "design": {"substrate": "PtS", "film": "MgB2", "fit": 1}, "method": "One abrupt interface between two stoichiometric slabs in vacuum, at 0 K, with the film strained to the substrate. Indices are on the axes of each space group's standard setting. Each crystal was relaxed beforehand in r²SCAN+rVV10 in VASP. The learned potential PET-MAD ranked its faces and endings, and with D3 chose the arrangement, and but for magnetic metals and some other magnets set the film's thinning and inner displacements and each slab's far face, which DFT holds as they are. r²SCAN+rVV10 in our DFT code (PAW, 480 eV, dipole correction) relaxed up to 6 Å on each side of the interface, and the same atoms of each slab alone, for up to three pairs of endings. The values are those of the pair with the highest work of separation less the cost of its two cuts, which is the potential's less what the bare slabs gain in DFT. Band edges are those of the unstrained bulk crystals in HSE06, plus any spin–orbit shift from r²SCAN in VASP, lined up by the atoms' potentials in each slab's middle, and followed to the interface along any field there.", "check_against_measurements": {"summary": "The barriers were compared with published measurements on 249 pairs, whatever face was measured and with a pair's two barriers related by its measured gap, and were 0.45 eV off for electrons and 0.53 for holes (root mean square), with the largest misses on wide gaps. Their differences between two substrates under one metal beat predicting none, though for electrons only narrowly without the gaps of over 5 eV, but those between two metals on one substrate didn't: they were 0.44 eV off against 0.38, though 70% of those measured at 0.2 eV or more had the right sign. The works were compared with those of 62 pairs, mostly from liquid drops on ceramics or glass and then raised by 28% (the median by which the solid metals' calculated surface energies exceed their liquids' measured surface tensions), and were 0.76 J/m² too high on average, most of all on nitrides, SiC and diamond, and their differences were worse than predicting none (1.04 against 0.54 J/m²). The dipole is unchecked. Where two metals' barriers were calculated to differ by 0.65 eV or more, the measured difference was typically a third of that, so a ranking of metals is the calculation's, and may not hold in real contacts. The 25 electron barriers that were calculated at 0.6 eV or less, with 1.5 eV or more for holes, were 0.5 eV too low on average. About a fifth of the library was added after this comparison: most of its magnets, ordered alloys and semimetals, every crystal of over 24 atoms, and those with Pr, Nd or a noble gas. Eleven electron barriers with those metals, seven of them Cr's, were then 0.77 eV off, or 0.43 without Cr on BN, which was 2.2 eV too low. Three more were stopped unfinished.", "properties": {"electron barrier": {"bar": "missed, with an error in a change of substrate of 0.63 eV, against a bar of 0.40 and 1.31 for predicting no change", "least_change_taken_as_resolved": "0.65 eV"}, "hole barrier": {"bar": "missed, with an error in a change of substrate of 0.80 eV, against a bar of 0.40 and 1.71 for predicting no change", "least_change_taken_as_resolved": "0.8 eV"}}, "failed": {"a barrier's change between two metals on one substrate": "an error of 0.44 eV, against a bar of 0.40 and 0.38 for predicting no change", "work of separation": "an error in a change of 1.04 J/m², against a bar of 0.45 and 0.54 for predicting no change"}}, "warnings": ["Nothing tests whether the two crystals would react, or whether this interface could be grown. Other faces, endings or oxygen contents can give very different values."], "caution": "Some of these results are doubtful; see the notes after them.", "substrate": {"formula": "PtS", "space_group": "P4_2/mmc", "lattice_lengths_A": [3.476, 3.476, 6.121], "face": "(100)", "cells_in_the_ending": 2, "outer_planes_before_relaxing": "Pt, Pt₂S₄ at 1.7 Å", "hse06_gap_eV": 1.57, "r2scan_rvv10_gap_without_spin_orbit_coupling_eV": 0.8, "spin_orbit_coupling_included": true, "bare_ionisation_energy_eV": 5.27, "bare_electron_affinity_eV": 3.7}, "film": {"formula": "MgB2", "space_group": "P6/mmm", "lattice_lengths_A": [3.068, 3.068, 3.491], "face": "(10-10)", "cells_in_the_ending": 1, "outer_planes_before_relaxing": "B, B at 0.9 Å, Mg at 1.8 Å, B at 2.7 Å", "note": "The lattice lengths are the unstrained crystal's, and the bare levels the strained film's.", "bare_work_function_eV": 4.68}, "fit": "4 cells of MgB₂(10-10) on 2 of PtS(100), with [0001] along [010], in 42.6 Å² and 116 atoms; the film is strained by −0.2% and −0.4% in the plane and +0.0% along its normal", "values": {"electron_barrier_eV": 0.62, "hole_barrier_eV": 0.94, "work_of_separation_J_per_m2": 3.07, "shortest_distance_across_A": 1.89, "interface_dipole_eV": 0.36}, "standard_errors": {"electron_barrier_eV": 0.06, "hole_barrier_eV": 0.06, "interface_dipole_eV": 0.06}, "definitions": {"electron_barrier_eV": "The substrate's conduction edge less the Fermi level.", "hole_barrier_eV": "The Fermi level less the substrate's valence edge.", "work_of_separation_J_per_m2": "The energy to part the interface into two relaxed slabs, with the film still strained.", "shortest_distance_across_A": "The shortest distance between an atom of the substrate and one of the film.", "interface_dipole_eV": "How far joining raises the film's levels against the substrate's, from where a common vacuum level puts them.", "standard_errors": "Rough allowances for tied endings, a field in a slab, charge in r²SCAN's bands or a semimetal's gap on the k-mesh. They aren't statistical, and leave out the method's own error."}, "search": ["the learned potential PET-MAD, with D3's dispersion, relaxed 32 placings of 4 pairs of endings, and has a work of separation of 3.66 J/m² for this one", "PtS(100) is made neutral by a partly filled outer plane, and ends, before relaxing and in 2 cells of its face, in Pt, Pt₂S₄ at 1.7 Å", "MgB₂ ends, before relaxing and in one cell of its face, in B, B at 0.9 Å, Mg at 1.8 Å, B at 2.7 Å"], "other_endings": ["in the same DFT with MgB₂ ending in Mg, B at 0.9 Å, B at 1.8 Å, Mg at 2.7 Å, which ranks 0.62 J/m² behind: electron barrier 0.62 eV, hole barrier 0.95 eV, dipole −0.41 eV and work of separation 2.46 J/m² (its joined cell's furthest atom, of S, moved 0.28 Å; less sure, for a field in a slab and states deep in a bare slab's gap)"], "bonding": "shortest distance across 1.89 Å (B–S, the film's atom first); contacts within 1.17 times their covalent radii and 0.7 Å of both atoms' shortest: B–S 9.4 per nm² at 1.89–1.90 Å, B–Pt 14.1 per nm² at 2.04–2.33 Å, Mg–Pt 4.7 per nm² at 2.54 Å", "structure": {"cell_A": [[3.476, 0.0, 0.0], [0.0, 12.243, 0.0], [0.0, 0.0, 50.4]], "symbols": "Pt Pt S S Pt S S Pt Pt Pt S S Pt S S Pt Pt Pt S S Pt S S Pt Pt Pt S S Pt S S Pt Pt Pt S S Pt S S Pt Pt Pt S S Pt S S Pt Pt Pt S S Pt S S Pt Mg B B Mg B B Mg B B Mg B B Mg B B Mg B B Mg B B Mg B B Mg B B Mg B B Mg B B Mg B B Mg B B Mg B B Mg B B Mg B B Mg B B Mg B B Mg B B Mg B B", "substrate_atoms": 56, "positions_from_the_learned_potential_A": [[3.42, 9.18, 7.05], [1.73, 0.01, 8.62], [3.47, 10.76, 8.62], [3.47, 7.59, 8.62], [1.73, 6.1, 8.61], [3.47, 4.58, 8.46], [3.47, 1.53, 8.46], [3.48, 9.18, 10.29], [3.47, 3.06, 10.19], [1.74, 0.01, 11.98], [0.0, 10.73, 12.0], [0.0, 7.63, 12.0], [1.74, 6.11, 11.98], [0.0, 4.58, 11.95], [0.0, 1.54, 11.95], [0.0, 9.18, 13.7], [0.0, 3.06, 13.7], [1.74, 0.0, 15.44], [0.0, 10.71, 15.44], [0.0, 7.65, 15.44], [1.74, 6.12, 15.44], [0.0, 4.59, 15.44], [0.0, 1.53, 15.44], [0.0, 9.18, 17.18], [0.0, 3.06, 17.18], [1.74, 0.0, 18.91], [0.0, 10.71, 18.91], [0.0, 7.65, 18.91], [1.74, 6.12, 18.91], [0.0, 4.59, 18.91], [0.0, 1.53, 18.91], [0.0, 9.18, 20.65], [0.0, 3.06, 20.65], [1.74, 0.0, 22.39], [0.0, 10.71, 22.39], [0.0, 7.65, 22.39], [1.74, 6.12, 22.39], [0.0, 4.59, 22.39], [0.0, 1.53, 22.39], [0.0, 9.18, 24.13], [0.0, 3.06, 24.13], [1.74, 12.24, 25.89], [0.01, 10.7, 25.87], [0.01, 7.67, 25.87], [1.75, 6.13, 25.89], [0.01, 4.6, 25.84], [0.01, 1.53, 25.85], [0.01, 9.19, 27.65], [0.02, 3.06, 27.59], [1.76, 12.18, 28.91], [0.02, 10.75, 29.27], [0.02, 7.63, 29.27], [1.76, 6.19, 28.91], [0.02, 4.73, 29.14], [0.02, 1.4, 29.15], [1.76, 3.08, 30.97], [1.76, 4.6, 43.35], [0.02, 6.13, 42.42], [0.02, 4.6, 41.65], [1.76, 6.13, 40.71], [0.02, 4.6, 39.86], [0.02, 3.07, 39.0], [1.76, 4.6, 38.11], [0.02, 6.13, 37.23], [0.02, 4.6, 36.34], [1.76, 6.15, 35.49], [0.02, 4.6, 34.6], [0.02, 3.07, 33.77], [1.76, 4.74, 32.92], [0.02, 6.16, 31.9], [0.02, 4.62, 31.05], [1.76, 7.66, 43.35], [0.02, 9.19, 42.42], [0.02, 7.66, 41.65], [1.76, 9.19, 40.71], [0.02, 7.66, 39.86], [0.02, 6.13, 39.0], [1.76, 7.66, 38.11], [0.02, 9.19, 37.23], [0.02, 7.66, 36.34], [1.76, 9.19, 35.47], [0.02, 7.66, 34.58], [0.02, 6.15, 33.68], [1.76, 7.69, 32.79], [0.02, 9.19, 31.94], [0.01, 7.71, 31.16], [1.76, 10.72, 43.35], [0.02, 0.01, 42.42], [0.02, 10.72, 41.65], [1.76, 0.01, 40.71], [0.02, 10.72, 39.86], [0.02, 9.19, 39.0], [1.76, 10.72, 38.11], [0.02, 0.01, 37.23], [0.02, 10.72, 36.34], [1.76, 12.23, 35.49], [0.02, 10.71, 34.58], [0.02, 9.19, 33.7], [1.76, 10.69, 32.79], [0.02, 12.21, 31.9], [0.02, 10.67, 31.16], [1.76, 1.54, 43.35], [0.02, 3.07, 42.42], [0.02, 1.54, 41.65], [1.76, 3.07, 40.71], [0.02, 1.54, 39.86], [0.02, 0.01, 39.0], [1.76, 1.54, 38.11], [0.02, 3.07, 37.23], [0.02, 1.54, 36.34], [1.76, 3.07, 35.49], [0.02, 1.53, 34.6], [0.02, 12.23, 33.68], [1.75, 1.39, 32.92], [0.02, 3.06, 32.07], [0.02, 1.52, 31.06]], "relaxed_positions_A": [[3.42, 9.18, 7.05], [1.73, 0.01, 8.62], [3.47, 10.76, 8.62], [3.47, 7.59, 8.62], [1.73, 6.1, 8.61], [3.47, 4.58, 8.46], [3.47, 1.53, 8.46], [3.48, 9.18, 10.29], [3.47, 3.06, 10.19], [1.74, 0.01, 11.98], [0.0, 10.73, 12.0], [0.0, 7.63, 12.0], [1.74, 6.11, 11.98], [0.0, 4.58, 11.95], [0.0, 1.54, 11.95], [0.0, 9.18, 13.7], [0.0, 3.06, 13.7], [1.74, 0.0, 15.44], [0.0, 10.71, 15.44], [0.0, 7.65, 15.44], [1.74, 6.12, 15.44], [0.0, 4.59, 15.44], [0.0, 1.53, 15.44], [0.0, 9.18, 17.18], [0.0, 3.06, 17.18], [1.74, 0.0, 18.91], [0.0, 10.71, 18.91], [0.0, 7.65, 18.91], [1.74, 6.12, 18.91], [0.0, 4.59, 18.91], [0.0, 1.53, 18.91], [0.0, 9.18, 20.65], [0.0, 3.06, 20.65], [1.74, 0.0, 22.39], [0.0, 10.71, 22.39], [0.0, 7.65, 22.39], [1.74, 6.12, 22.39], [0.0, 4.59, 22.39], [0.0, 1.53, 22.39], [0.0, 9.18, 24.13], [0.0, 3.06, 24.13], [1.74, 12.24, 25.86], [0.0, 10.7, 25.86], [0.0, 7.66, 25.86], [1.74, 6.13, 25.86], [0.0, 4.59, 25.85], [0.0, 1.53, 25.85], [0.01, 9.18, 27.67], [0.01, 3.06, 27.62], [1.75, 12.18, 28.9], [0.01, 10.75, 29.28], [0.01, 7.62, 29.28], [1.75, 6.19, 28.9], [0.01, 4.74, 29.14], [0.01, 1.39, 29.14], [1.75, 3.06, 31.02], [1.75, 4.6, 43.42], [0.02, 6.13, 42.49], [0.02, 4.59, 41.72], [1.75, 6.13, 40.78], [0.01, 4.6, 39.93], [0.01, 3.06, 39.07], [1.75, 4.6, 38.18], [0.01, 6.13, 37.3], [0.02, 4.59, 36.41], [1.75, 6.14, 35.53], [0.02, 4.6, 34.64], [0.02, 3.06, 33.81], [1.75, 4.72, 32.94], [0.02, 6.15, 31.93], [0.02, 4.61, 31.04], [1.75, 7.66, 43.42], [0.02, 9.19, 42.49], [0.02, 7.66, 41.72], [1.75, 9.19, 40.78], [0.01, 7.66, 39.93], [0.01, 6.12, 39.07], [1.75, 7.66, 38.18], [0.01, 9.19, 37.3], [0.02, 7.65, 36.41], [1.75, 9.19, 35.52], [0.02, 7.66, 34.63], [0.02, 6.15, 33.72], [1.75, 7.68, 32.82], [0.02, 9.19, 31.97], [0.02, 7.7, 31.17], [1.75, 10.72, 43.42], [0.02, 0.01, 42.49], [0.02, 10.72, 41.72], [1.75, 0.01, 40.78], [0.01, 10.72, 39.93], [0.01, 9.19, 39.07], [1.75, 10.72, 38.18], [0.01, 0.0, 37.3], [0.02, 10.72, 36.41], [1.75, 12.23, 35.53], [0.02, 10.71, 34.63], [0.02, 9.19, 33.75], [1.75, 10.69, 32.82], [0.02, 12.22, 31.93], [0.02, 10.67, 31.17], [1.75, 1.54, 43.42], [0.02, 3.07, 42.49], [0.02, 1.53, 41.72], [1.75, 3.07, 40.78], [0.01, 1.54, 39.93], [0.01, 0.0, 39.07], [1.75, 1.54, 38.18], [0.01, 3.06, 37.3], [0.02, 1.53, 36.41], [1.75, 3.06, 35.54], [0.02, 1.53, 34.64], [0.02, 12.23, 33.72], [1.75, 1.4, 32.94], [0.02, 3.06, 32.08], [0.02, 1.51, 31.04]], "largest_force_eV_per_A": 0.045}, "notes_on_the_results": {"known_limit": "The crystals have begun to react or mix, which the values include, where atoms have lost at least half of their shortest bonds to their own crystal and are bonded to the other: 1 Pt of PtS (from S to B). Against measurements of liquid metals on crystals with a gap, this method's works of separation did worse than predicting no change. They are those of ideal, clean faces, and can be many times the measured ones, above all on diamond, SiC and nitrides.", "warnings": ["The slab of PtS carries a field, by which its levels are put 0.37 eV lower at the interface than in its middle. The values are less sure for that.", "Alone, the slab of PtS has states deep in its gap, as a face that isn't fully reconstructed does. Its bare levels, the dipole and the work may therefore be far from a real surface's.", "The joined cell has rearranged, moving an atom of Pt in PtS by 1.7 Å, and another search could end elsewhere."]}, "run_times": ["structure search with the learned potential PET-MAD and D3 (116 atoms): 237 s on 16 vCPUs (AMD EPYC).", "r²SCAN+rVV10 potentials and edges of a bulk crystal in our DFT code (4 atoms): 8 s on 16 vCPUs (Intel Xeon).", "HSE06 band edges of a bulk crystal in our DFT code (4 atoms): 8 s on 16 vCPUs (Intel Xeon).", "r²SCAN+rVV10 relaxation of a slab in our DFT code, 5 runs (56 to 116 atoms): 41 to 250 s each on 16 vCPUs (AMD EPYC, Intel Xeon).", "r²SCAN+rVV10 single point of a slab in our DFT code, 5 runs (56 to 116 atoms): 27 to 452 s each on 16 vCPUs (AMD EPYC, Intel Xeon)."]}